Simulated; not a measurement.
{"property": "binding of a point defect to a dislocation", "host": "Nb", "host_structure": "bcc", "dislocation": "1/2⟨111⟩ edge dislocation", "burgers_vector": "1/2⟨111⟩, 2.83 Å long", "line": "⟨112⟩", "glide_plane": "{110}", "defect": "Mn in place of Nb", "series": ["Substitutes for Nb, and its vacancy, at the 1/2⟨111⟩ edge dislocation in Nb, by defect", "Mn in place of Nb at the dislocations of Nb, by dislocation", "Substitutional Mn at the 1/2⟨111⟩ edge dislocation in bcc elements, by host"], "definition": "The defect's energy in the perfect crystal less that at its best place found at the core, each over the same cell without it, so that a positive value means attraction. The defect is defined by the atoms added and removed, and may take any shape.", "cell": "A periodic cell of 414 atoms, 8.0 Å long along the line, has two straight dislocations of opposite sign. Each lies 20 Å from the nearest other, and the cell was strained to cancel its mean normal stresses across the line, which leaves shear stresses of up to 0.2 GPa. One dislocation takes the defect.", "method": "Plane-wave PAW DFT in our DFT code, at 0 K, with no vibrations or spin–orbit coupling. Every run has a cutoff of 330 eV (the middle of its fade, and below the program's default for many elements) and Gaussian smearing of 0.25 eV. PBEsol relaxed the structures, at its own lattice. The values in r²SCAN and RPBE are single points on those, scaled to each one's own volume. Each supercell's energy follows our DFT code's search for lower electronic states, magnetic ones included. The reference is a perfect supercell of 216 atoms with the same length along the line. Forces are under 0.02 eV/Å, with the atoms over 11 Å across the line from the defect held, on a 1×1×2 k-mesh that is shifted by a quarter step. Half-shifted meshes of 2×2×8 and 3×3×8 in the two cells, run from the same moments with no new search, change PBEsol's binding by +0.01 eV, which is added to each method's value. They also decide between places within 0.08 eV.", "search": "At the core the learned potential PET-OMat made 47 relaxations, from unlike sites and from random leaps. DFT relaxed 6 structures: the lowest of those and some sites picked for their strain or bonding. The perfect crystal was searched likewise, with 1 in DFT.", "known_errors": "This kind of calculation narrowly missed its check against measurements. r²SCAN gave 9 of 13 bindings within a factor of 1.5 (median error 18%), while H in Al, N in Fe, O in Ta and Ag in Al were 36 to 70% too weak. Differences between like cases had 13 of 16 signs right, but a median error of 53%, where 50% was allowed. That covers only the hosts Al, Fe, Ni, Cu, Ag, Ta and W. In a test with embedded-atom potentials, this cell bound a vacancy 8% more strongly in W and 2% more strongly in Fe than a cell over twice as wide. In 5 DFT repeats, a line at least half as long again changed the binding by 0.015 eV (3%) on average. In 11 random cases, a search twice as wide and from another seed changed none by over 0.03 eV (3%). On nine bindings in Al, Cu, Mo and W, eight of them in smaller cells, r²SCAN in VASP differed by 0.012 eV (2%) on average, and by at most 0.035 eV (9%). On 27 in Al, Nb and Ta it differed by 0.029 eV (4%) on average, and most for Fe, whose moments differed too: by 0.12 eV (14%) in Ta, and by 0.23 eV in Nb, where our DFT code found no binding. In 58 tests of r²SCAN, PBEsol and RPBE on small cells, these settings gave forces within 0.5% of those at 600 eV with the default cores.", "binding_energy_eV": {"PBEsol": 0.65, "r²SCAN": 0.54, "RPBE": 0.59}, "agreement": "All find attraction. They span 0.11 eV, or 19% of their mean size.", "by_place": {"about": "PBEsol's binding at each unlike place that it relaxed, on the relaxations' mesh, plus the finer meshes' change of the best place's binding. So the other rows can be 0.1 eV off.", "columns": ["x from the core's middle (Å)", "y", "the clean site's volume (% over the crystal's)", "nearest atoms", "binding (eV)"], "rows": [[-0.1, -0.9, -3.1, "8 Nb at 2.38–2.92 Å", 0.65], [0.8, -0.9, -3.5, "8 Nb at 2.38–2.96 Å", 0.64], [-1.0, -0.9, -3.5, "8 Nb at 2.38–2.97 Å", 0.62], [-1.9, -0.8, -3.3, "7 Nb at 2.39–2.81 Å", 0.55], [13.4, 0.0, 0.1, "14 Nb at 2.73–3.28 Å", -0.03, "between the dislocations"], [0.4, 1.9, 12.2, "10 Nb at 2.62–3.24 Å", -0.58]]}, "structures_in_PBEsol": {"about": "Of the main states. Atoms are given in Å from the guest, with z along the line, and at the core y normal to {110}. The crystal's nearest neighbours are 2.83 Å apart. A Löwdin charge depends on its basis, and suits only a comparison of the two places.", "clean_core": {"atoms_unlike_the_crystal's_by_common_neighbour_analysis_in_8.02_ang_of_line": {"other": 13}}, "at_the_core": {"ang_from_the_core's_middle": 0.9, "side": "the extra half-plane's (compressed)", "clean_site's_Voronoi_volume_percent_over_the_crystal's": -3.1, "nearest_atoms": "8 Nb at 2.38–2.92 Å", "ang_off_its_site": 0.23, "host_atoms_that_moved_over_0.3_bonds": 0, "Lowdin_charge_e": 0.33, "moment_added_to_the_cell_muB": 0.0, "atoms": ["Mn 0.00 0.00 0.00", "Nb 2.35 0.37 0.06", "Nb -2.35 0.39 -0.06", "Nb 0.87 -2.12 -1.31", "Nb -0.88 -2.12 1.31", "Nb 0.82 0.17 2.70", "Nb -0.82 0.17 -2.70", "Nb 0.44 2.56 1.31", "Nb -0.46 2.57 -1.31", "Nb 1.67 0.28 -2.56", "Nb -1.67 0.30 2.56", "Nb -1.82 -2.12 -1.32", "Nb 1.81 -2.13 1.33", "Nb 2.72 2.81 -1.30", "Nb -2.73 2.82 1.31"]}, "in_the_perfect_crystal": {"nearest_atoms": "14 Nb at 2.73–3.26 Å", "ang_off_its_site": 0.0, "host_atoms_that_moved_over_0.3_bonds": 0, "Lowdin_charge_e": 0.33, "moment_added_to_the_cell_muB": 0.0, "atoms": ["Mn 0.00 0.00 0.00", "Nb 0.91 -2.23 -1.29", "Nb -0.91 -2.23 1.29", "Nb -0.91 2.23 1.29", "Nb -2.74 0.00 -0.01", "Nb 2.74 0.00 0.01", "Nb 0.92 2.23 -1.29", "Nb 0.91 0.00 2.62", "Nb -0.91 0.00 -2.62", "Nb -1.88 -2.29 -1.34", "Nb 1.88 -2.29 1.34", "Nb -1.87 0.00 2.66", "Nb 1.88 2.30 1.34", "Nb -1.88 2.30 -1.34", "Nb 1.88 0.00 -2.66"]}}, "run_times": ["PBEsol relaxation of the host alone in the dipole's cell, with a search for lower electronic states, in our DFT code (414 atoms): 116 s on one H200.", "a search of a defect's sites and shapes, with the learned potential PET-OMat, 2 runs (216 to 414 atoms): 85 to 188 s each on 16 vCPUs (AMD EPYC).", "PBEsol relaxation of the defect in the dipole's cell, with a search for lower electronic states, in our DFT code, 6 runs (414 atoms): 82 to 96 s each on one H100.", "PBEsol single point of the host alone in the dipole's cell, on a finer mesh, in our DFT code (414 atoms): 38 s on one H200.", "PBEsol single point of the defect in the dipole's cell, on a finer mesh, in our DFT code, 3 runs (414 atoms): 40 to 45 s each on one H100.", "r²SCAN single point of the defect in the dipole's cell, with a search for lower electronic states, in our DFT code (414 atoms): 73 s on one H100.", "r²SCAN single point of the host alone in the dipole's cell, with a search for lower electronic states, in our DFT code (414 atoms): 129 s on one H200.", "RPBE single point of the defect in the dipole's cell, with a search for lower electronic states, in our DFT code (414 atoms): 76 s on one H100.", "RPBE single point of the host alone in the dipole's cell, with a search for lower electronic states, in our DFT code (414 atoms): 71 s on one H200.", "PBEsol relaxation of the host alone in the perfect supercell, with a search for lower electronic states, in our DFT code (216 atoms): 700 s on 16 vCPUs (AMD EPYC).", "PBEsol relaxation of the defect in the perfect supercell, with a search for lower electronic states, in our DFT code (216 atoms): 35 s on one H100.", "PBEsol single point of the host alone in the perfect supercell, on a finer mesh, in our DFT code (216 atoms): 21 s on one H100.", "PBEsol single point of the defect in the perfect supercell, on a finer mesh, in our DFT code (216 atoms): 22 s on one H100.", "r²SCAN single point of the defect in the perfect supercell, with a search for lower electronic states, in our DFT code (216 atoms): 48 s on one H100.", "r²SCAN single point of the host alone in the perfect supercell, with a search for lower electronic states, in our DFT code (216 atoms): 1,502 s on 16 vCPUs (AMD EPYC).", "RPBE single point of the defect in the perfect supercell, with a search for lower electronic states, in our DFT code (216 atoms): 31 s on one H100.", "RPBE single point of the host alone in the perfect supercell, with a search for lower electronic states, in our DFT code (216 atoms): 779 s on 16 vCPUs (AMD EPYC)."]}